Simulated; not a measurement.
{"material": "Cmc2₁ Ge₂ON₂(110) on F-43m ZnS(110)", "family": "junctions of semiconductors and insulators", "design": {"substrate": "ZnS", "film": "Ge2ON2", "fit": 1}, "method": "One abrupt interface between two stoichiometric slabs in vacuum, at 0 K, with the film strained to the substrate. Indices are on the axes of each space group's standard setting. Each crystal was relaxed beforehand in r²SCAN+rVV10 in VASP. The learned potential PET-MAD ranked its faces and endings, and with D3 chose the arrangement, and but for magnetic metals and some other magnets set the film's thinning and inner displacements and each slab's far face, which DFT holds as they are. r²SCAN+rVV10 in our DFT code (PAW, 480 eV, dipole correction) relaxed up to 6 Å on each side of the interface, and the same atoms of each slab alone, for up to three pairs of endings. The values are those of the pair with the highest work of separation less the cost of its two cuts, which is the potential's less what the bare slabs gain in DFT. Band edges are those of the unstrained bulk crystals in HSE06, plus any spin–orbit shift from r²SCAN in VASP, lined up by the atoms' potentials in each slab's middle, and followed to the interface along any field there.", "check_against_measurements": {"summary": "The valence offsets were compared with published measurements on 103 pairs, whatever face was measured, and the conduction offsets on 40, many of them derived from measured gaps. They were 0.91 and 0.93 eV off (root mean square). Half of the valence offsets were within 0.38 eV, but 19 missed by over 1 eV, and the worst by 3.9 eV. Sorted afterwards, those with a face that is said to be made neutral by a partly filled plane, or with a warning of a field, did no better than predicting no change, and those with a gap of over 6 eV were about 1.2 eV off. The work and the dipole are unchecked. About a fifth of the library was added after this comparison: most of its magnets, ordered alloys and semimetals, every crystal of over 24 atoms, and those with Pr, Nd or a noble gas.", "properties": {"valence offset": {"bar": "missed, with a mean error in a change of 0.92 eV, against a bar of 0.35 and 1.76 for predicting no change", "least_change_taken_as_resolved": "0.95 eV"}, "conduction offset": {"bar": "missed, with a mean error in a change of 0.70 eV, against a bar of 0.35 and 1.42 for predicting no change", "least_change_taken_as_resolved": "0.95 eV"}}}, "known_limit": "Our DFT code often warns that a k-mesh, which is shifted off Γ, lacks the crystal's symmetry. For 107 bulk crystals with that warning, the HSE06 gaps were within 0.1 eV of VASP's. Its effect on the slabs is untested.", "warnings": ["Nothing tests how far the two crystals would react in time, or whether this interface could be grown. Other faces, endings or oxygen contents can give very different values."], "substrate": {"formula": "ZnS", "space_group": "F-43m", "lattice_lengths_A": [5.37, 5.37, 5.37], "face": "(110)", "cells_in_the_ending": 1, "outer_planes_before_relaxing": "ZnS, ZnS at 1.9 Å", "on_the_relaxed_bare_face": "each element's outermost atom lies at a depth of 0.0 Å for S and 0.6 Å for Zn", "hse06_gap_eV": 3.4, "r2scan_rvv10_gap_without_spin_orbit_coupling_eV": 2.7, "spin_orbit_coupling_included": true, "bare_ionisation_energy_eV": 6.79, "bare_electron_affinity_eV": 3.39}, "film": {"formula": "Ge2ON2", "space_group": "Cmc2_1", "lattice_lengths_A": [9.301, 5.747, 5.109], "face": "(110)", "cells_in_the_ending": 1, "outer_planes_before_relaxing": "GeN, O at 0.4 Å, GeN at 1.4 Å, GeN at 1.9 Å", "on_the_relaxed_bare_face": "each element's outermost atom lies at a depth of 0.0 Å for N, 0.4 Å for Ge and 0.4 Å for O", "note": "The lattice lengths are the unstrained crystal's, and the bare levels the strained film's.", "hse06_gap_eV": 4.46, "r2scan_rvv10_gap_without_spin_orbit_coupling_eV": 3.38, "spin_orbit_coupling_included": true, "bare_ionisation_energy_eV": 7.83, "bare_electron_affinity_eV": 3.38}, "fit": "3 cells of Ge₂ON₂(110) on 4 of ZnS(110), with [1-10] along [001], in 81.6 Å² and 200 atoms; the film is strained by −0.9% and −1.8% in the plane and +1.1% along its normal", "values": {"valence_offset_eV": -0.34, "conduction_offset_eV": 0.71, "work_of_separation_J_per_m2": 0.76, "shortest_distance_across_A": 1.95, "interface_dipole_eV": 0.7, "alignment": "straddling (type I), with the lower conduction edge in ZnS and the higher valence edge in ZnS"}, "standard_errors": {}, "definitions": {"valence_offset_eV": "The film's valence edge less the substrate's.", "conduction_offset_eV": "The film's conduction edge less the substrate's.", "work_of_separation_J_per_m2": "The energy to part the interface into two relaxed slabs, with the film still strained.", "shortest_distance_across_A": "The shortest distance between an atom of the substrate and one of the film.", "interface_dipole_eV": "How far joining raises the film's levels against the substrate's, from where a common vacuum level puts them."}, "search": ["the learned potential PET-MAD, with D3's dispersion, relaxed 32 placings, and has a work of separation of 0.74 J/m² for this one", "ZnS ends, before relaxing and in one cell of its face, in ZnS, ZnS at 1.9 Å", "Ge₂ON₂ ends, before relaxing and in one cell of its face, in GeN, O at 0.4 Å, GeN at 1.4 Å, GeN at 1.9 Å"], "other_endings": [], "bonding": "shortest distance across 1.95 Å (N–Zn, the film's atom first); contacts within 1.17 times their covalent radii and 0.7 Å of both atoms' shortest: N–Zn 3.7 per nm² at 1.95–1.99 Å, Ge–S 3.7 per nm² at 2.28–2.39 Å", "structure": {"cell_A": [[0.0, 5.37, 0.0], [-15.19, 0.0, 0.0], [0.0, 0.0, 50.4]], "symbols": "Zn S Zn S Zn S Zn S Zn S Zn S Zn S Zn S Zn S Zn S Zn S Zn S Zn S Zn S Zn S Zn S Zn S Zn S Zn S Zn S Zn S Zn S Zn S Zn S Zn S Zn S Zn S Zn S Zn S Zn S Zn S Zn S Zn S Zn S Zn S Zn S Zn S Zn S Zn S Zn S N Ge O N Ge Ge N O Ge N N Ge O N Ge Ge N O Ge N N Ge O N Ge Ge N O Ge N N Ge O N Ge Ge N O Ge N N Ge O N Ge Ge N O Ge N N Ge O N Ge Ge N O Ge N N Ge O N Ge Ge N O Ge N N Ge O N Ge Ge N O Ge N N Ge O N Ge Ge N O Ge N N Ge O N Ge Ge N O Ge N N Ge O N Ge Ge N O Ge N N Ge O N Ge Ge N O Ge N", "substrate_atoms": 80, "positions_from_the_learned_potential_A": [[-9.5, 3.07, 7.08], [-7.6, 4.12, 6.52], [-11.39, 5.37, 8.46], [-9.49, 1.34, 8.56], [-9.49, 2.7, 10.46], [-11.39, 4.05, 10.42], [-7.6, 5.37, 12.34], [-9.49, 1.34, 12.34], [-9.49, 2.69, 14.23], [-7.6, 4.03, 14.23], [-11.39, 0.0, 16.13], [-9.49, 1.34, 16.13], [-9.49, 2.69, 18.03], [-11.39, 4.03, 18.03], [-11.49, 5.36, 19.92], [-9.54, 1.25, 19.77], [-9.58, 2.7, 21.5], [-11.36, 4.07, 21.83], [-10.76, 5.33, 23.7], [-9.4, 1.78, 23.51], [-5.7, 3.07, 7.08], [-3.8, 4.12, 6.52], [-7.59, 5.37, 8.46], [-5.7, 1.34, 8.56], [-5.7, 2.7, 10.46], [-7.59, 4.05, 10.42], [-3.8, 5.37, 12.34], [-5.7, 1.34, 12.34], [-5.7, 2.69, 14.23], [-3.8, 4.03, 14.23], [-7.6, 0.0, 16.13], [-5.7, 1.34, 16.13], [-5.7, 2.69, 18.03], [-7.6, 4.03, 18.03], [-7.55, 0.12, 19.75], [-5.63, 1.35, 19.9], [-5.72, 2.81, 21.69], [-7.66, 3.99, 21.48], [-7.95, 0.34, 22.8], [-6.07, 1.33, 23.45], [-1.9, 3.07, 7.08], [-0.0, 4.12, 6.52], [-3.8, 5.37, 8.46], [-1.9, 1.34, 8.56], [-1.9, 2.7, 10.46], [-3.8, 4.05, 10.42], [-0.0, 5.37, 12.34], [-1.9, 1.34, 12.34], [-1.9, 2.69, 14.23], [-0.0, 4.03, 14.23], [-3.8, 0.0, 16.13], [-1.9, 1.34, 16.13], [-1.9, 2.69, 18.03], [-3.8, 4.03, 18.03], [-3.74, 5.32, 20.01], [-1.88, 1.35, 20.03], [-1.94, 2.69, 22.0], [-3.85, 4.04, 22.01], [-4.19, 0.1, 23.98], [-2.08, 0.99, 23.67], [-13.29, 3.07, 7.08], [-11.39, 4.12, 6.52], [-15.19, 5.37, 8.46], [-13.29, 1.34, 8.56], [-13.29, 2.7, 10.46], [-15.19, 4.05, 10.42], [-11.39, 5.37, 12.34], [-13.29, 1.34, 12.34], [-13.29, 2.69, 14.23], [-11.39, 4.03, 14.23], [0.0, 0.0, 16.13], [-13.29, 1.34, 16.13], [-13.29, 2.69, 18.03], [0.0, 4.03, 18.03], [-15.19, 5.3, 20.06], [-13.33, 1.38, 20.02], [-13.2, 2.66, 22.02], [-15.15, 3.95, 22.08], [-14.97, 5.34, 24.0], [-12.93, 1.03, 23.74], [-12.62, 4.9, 43.88], [-14.25, 4.57, 43.48], [-14.98, 3.0, 43.47], [-0.03, 0.37, 42.57], [-11.96, 0.22, 42.36], [-14.47, 1.95, 42.11], [-12.68, 1.85, 41.87], [-12.31, 4.6, 40.92], [-11.93, 2.92, 40.58], [-0.02, 2.59, 40.58], [-12.67, 2.55, 38.95], [-14.46, 2.23, 38.95], [-14.85, 0.57, 38.55], [-0.02, 3.3, 37.67], [-11.93, 3.16, 37.4], [-14.46, 4.9, 37.2], [-12.67, 4.75, 36.92], [-12.32, 2.11, 36.05], [-11.93, 0.45, 35.65], [-0.02, 0.13, 35.64], [-12.67, 0.15, 34.01], [-14.46, 5.2, 34.0], [-14.85, 3.54, 33.6], [-0.02, 0.9, 32.73], [-11.93, 0.76, 32.45], [-14.46, 2.5, 32.25], [-12.67, 2.35, 31.98], [-12.32, 5.08, 31.1], [-11.93, 3.42, 30.7], [-0.01, 3.12, 30.72], [-12.67, 3.08, 29.07], [-14.45, 2.74, 29.1], [-14.97, 1.1, 28.77], [-0.02, 3.79, 27.83], [-11.93, 3.81, 27.56], [-14.55, 0.06, 27.41], [-12.77, 0.03, 27.2], [-12.39, 2.79, 26.19], [-12.08, 1.09, 25.9], [-0.06, 0.56, 25.83], [-2.49, 4.9, 43.88], [-4.13, 4.57, 43.48], [-4.86, 3.0, 43.47], [-5.09, 0.37, 42.57], [-1.84, 0.22, 42.36], [-4.34, 1.95, 42.11], [-2.55, 1.85, 41.87], [-2.19, 4.6, 40.92], [-1.81, 2.92, 40.58], [-5.08, 2.59, 40.58], [-2.55, 2.55, 38.95], [-4.33, 2.23, 38.95], [-4.73, 0.57, 38.55], [-5.08, 3.3, 37.67], [-1.8, 3.16, 37.4], [-4.33, 4.9, 37.2], [-2.55, 4.75, 36.92], [-2.19, 2.11, 36.05], [-1.8, 0.45, 35.65], [-5.08, 0.13, 35.64], [-2.55, 0.15, 34.01], [-4.33, 5.2, 34.0], [-4.73, 3.54, 33.6], [-5.08, 0.9, 32.73], [-1.8, 0.76, 32.45], [-4.33, 2.5, 32.25], [-2.55, 2.35, 31.98], [-2.19, 5.08, 31.1], [-1.8, 3.42, 30.7], [-5.08, 3.1, 30.71], [-2.57, 3.07, 29.09], [-4.35, 2.72, 29.09], [-4.8, 1.07, 28.73], [-5.08, 3.79, 27.81], [-1.8, 3.72, 27.58], [-4.29, 0.02, 27.41], [-2.5, 5.35, 27.18], [-2.29, 2.72, 26.22], [-1.75, 1.08, 25.91], [-4.88, 0.47, 25.79], [-7.56, 4.9, 43.88], [-9.19, 4.57, 43.48], [-9.92, 3.0, 43.47], [-10.16, 0.37, 42.57], [-6.9, 0.22, 42.36], [-9.4, 1.95, 42.11], [-7.61, 1.85, 41.87], [-7.25, 4.6, 40.92], [-6.87, 2.92, 40.58], [-10.14, 2.59, 40.58], [-7.61, 2.55, 38.95], [-9.4, 2.23, 38.95], [-9.79, 0.57, 38.55], [-10.14, 3.3, 37.67], [-6.86, 3.16, 37.4], [-9.4, 4.9, 37.2], [-7.61, 4.75, 36.92], [-7.26, 2.11, 36.05], [-6.86, 0.45, 35.65], [-10.14, 0.13, 35.64], [-7.61, 0.15, 34.01], [-9.4, 5.2, 34.0], [-9.79, 3.54, 33.6], [-10.14, 0.9, 32.73], [-6.86, 0.76, 32.45], [-9.4, 2.5, 32.25], [-7.61, 2.35, 31.98], [-7.26, 5.08, 31.1], [-6.86, 3.42, 30.7], [-10.14, 3.03, 30.67], [-7.61, 3.16, 29.04], [-9.39, 2.77, 29.01], [-9.71, 1.15, 28.43], [-10.14, 3.88, 27.79], [-6.86, 3.71, 27.46], [-9.44, 0.04, 27.07], [-7.63, 5.21, 26.7], [-7.23, 2.56, 26.17], [-6.57, 1.01, 25.75], [-10.51, 0.28, 25.64]], "relaxed_positions_A": [[-9.5, 3.07, 7.08], [-7.6, 4.12, 6.52], [-11.39, 5.37, 8.46], [-9.49, 1.34, 8.56], [-9.49, 2.7, 10.46], [-11.39, 4.05, 10.42], [-7.6, 5.37, 12.34], [-9.49, 1.34, 12.34], [-9.49, 2.69, 14.23], [-7.6, 4.03, 14.23], [-11.39, 0.0, 16.13], [-9.49, 1.34, 16.13], [-9.49, 2.69, 18.03], [-11.39, 4.03, 18.03], [-11.49, 5.36, 19.93], [-9.54, 1.25, 19.77], [-9.57, 2.69, 21.5], [-11.35, 4.06, 21.83], [-10.75, 5.34, 23.69], [-9.4, 1.8, 23.52], [-5.7, 3.07, 7.08], [-3.8, 4.12, 6.52], [-7.59, 5.37, 8.46], [-5.7, 1.34, 8.56], [-5.7, 2.7, 10.46], [-7.59, 4.05, 10.42], [-3.8, 5.37, 12.34], [-5.7, 1.34, 12.34], [-5.7, 2.69, 14.23], [-3.8, 4.03, 14.23], [-7.6, 0.0, 16.13], [-5.7, 1.34, 16.13], [-5.7, 2.69, 18.03], [-7.6, 4.03, 18.03], [-7.55, 0.12, 19.76], [-5.63, 1.35, 19.9], [-5.72, 2.82, 21.69], [-7.66, 4.0, 21.49], [-7.95, 0.33, 22.83], [-6.07, 1.34, 23.45], [-1.9, 3.07, 7.08], [-0.0, 4.12, 6.52], [-3.8, 5.37, 8.46], [-1.9, 1.34, 8.56], [-1.9, 2.7, 10.46], [-3.8, 4.05, 10.42], [0.0, 5.37, 12.34], [-1.9, 1.34, 12.34], [-1.9, 2.69, 14.23], [0.0, 4.03, 14.23], [-3.8, 0.0, 16.13], [-1.9, 1.34, 16.13], [-1.9, 2.69, 18.03], [-3.8, 4.03, 18.03], [-3.74, 5.32, 20.02], [-1.88, 1.36, 20.03], [-1.94, 2.69, 22.01], [-3.85, 4.04, 22.01], [-4.2, 0.11, 23.98], [-2.09, 1.0, 23.67], [-13.29, 3.07, 7.08], [-11.39, 4.12, 6.52], [-15.19, 5.37, 8.46], [-13.29, 1.34, 8.56], [-13.29, 2.7, 10.46], [-15.19, 4.05, 10.42], [-11.39, 5.37, 12.34], [-13.29, 1.34, 12.34], [-13.29, 2.69, 14.23], [-11.39, 4.03, 14.23], [0.0, 0.0, 16.13], [-13.29, 1.34, 16.13], [-13.29, 2.69, 18.03], [0.0, 4.03, 18.03], [-15.19, 5.3, 20.07], [-13.33, 1.38, 20.01], [-13.19, 2.65, 22.03], [-15.15, 3.95, 22.09], [-14.98, 5.35, 24.0], [-12.93, 1.04, 23.74], [-12.62, 4.88, 43.89], [-14.25, 4.55, 43.5], [-14.98, 2.98, 43.48], [-0.03, 0.35, 42.58], [-11.96, 0.2, 42.38], [-14.47, 1.94, 42.12], [-12.68, 1.83, 41.88], [-12.31, 4.58, 40.93], [-11.93, 2.91, 40.59], [-0.02, 2.57, 40.59], [-12.67, 2.54, 38.96], [-14.46, 2.22, 38.96], [-14.85, 0.56, 38.56], [-0.01, 3.29, 37.68], [-11.93, 3.14, 37.41], [-14.46, 4.88, 37.21], [-12.67, 4.74, 36.93], [-12.32, 2.09, 36.06], [-11.93, 0.43, 35.66], [-0.01, 0.12, 35.65], [-12.67, 0.13, 34.02], [-14.46, 5.18, 34.01], [-14.85, 3.52, 33.62], [-0.01, 0.88, 32.74], [-11.93, 0.74, 32.46], [-14.46, 2.48, 32.26], [-12.67, 2.33, 31.99], [-12.32, 5.06, 31.11], [-11.93, 3.4, 30.72], [-0.01, 3.11, 30.73], [-12.67, 3.08, 29.08], [-14.45, 2.73, 29.1], [-14.99, 1.1, 28.76], [-0.02, 3.78, 27.83], [-11.93, 3.81, 27.56], [-14.55, 0.06, 27.41], [-12.76, 0.03, 27.21], [-12.4, 2.79, 26.2], [-12.07, 1.1, 25.92], [-0.05, 0.58, 25.83], [-2.49, 4.88, 43.89], [-4.13, 4.55, 43.5], [-4.85, 2.98, 43.48], [-5.09, 0.35, 42.58], [-1.83, 0.2, 42.38], [-4.34, 1.94, 42.12], [-2.55, 1.83, 41.88], [-2.19, 4.58, 40.93], [-1.81, 2.91, 40.59], [-5.08, 2.57, 40.59], [-2.55, 2.54, 38.96], [-4.33, 2.22, 38.96], [-4.73, 0.56, 38.56], [-5.08, 3.29, 37.68], [-1.8, 3.14, 37.41], [-4.33, 4.88, 37.21], [-2.55, 4.74, 36.93], [-2.19, 2.09, 36.06], [-1.8, 0.43, 35.66], [-5.08, 0.12, 35.65], [-2.55, 0.13, 34.02], [-4.33, 5.18, 34.01], [-4.73, 3.52, 33.62], [-5.08, 0.88, 32.74], [-1.8, 0.74, 32.46], [-4.33, 2.48, 32.26], [-2.55, 2.33, 31.99], [-2.19, 5.06, 31.11], [-1.8, 3.4, 30.72], [-5.08, 3.08, 30.72], [-2.57, 3.07, 29.1], [-4.35, 2.72, 29.1], [-4.81, 1.07, 28.73], [-5.07, 3.79, 27.82], [-1.8, 3.72, 27.59], [-4.29, 0.01, 27.41], [-2.49, 5.35, 27.18], [-2.3, 2.72, 26.22], [-1.75, 1.09, 25.92], [-4.87, 0.48, 25.8], [-7.56, 4.88, 43.89], [-9.19, 4.55, 43.5], [-9.92, 2.98, 43.48], [-10.16, 0.35, 42.58], [-6.9, 0.2, 42.38], [-9.4, 1.94, 42.12], [-7.61, 1.83, 41.88], [-7.25, 4.58, 40.93], [-6.87, 2.91, 40.59], [-10.14, 2.57, 40.59], [-7.61, 2.54, 38.96], [-9.4, 2.22, 38.96], [-9.79, 0.56, 38.56], [-10.14, 3.29, 37.68], [-6.86, 3.14, 37.41], [-9.4, 4.88, 37.21], [-7.61, 4.74, 36.93], [-7.26, 2.09, 36.06], [-6.86, 0.43, 35.66], [-10.14, 0.12, 35.65], [-7.61, 0.13, 34.02], [-9.4, 5.18, 34.01], [-9.79, 3.52, 33.62], [-10.14, 0.88, 32.74], [-6.86, 0.74, 32.46], [-9.4, 2.48, 32.26], [-7.61, 2.33, 31.99], [-7.26, 5.06, 31.11], [-6.86, 3.4, 30.72], [-10.14, 3.02, 30.68], [-7.6, 3.15, 29.04], [-9.39, 2.76, 29.02], [-9.73, 1.14, 28.44], [-10.14, 3.87, 27.79], [-6.86, 3.71, 27.47], [-9.44, 0.04, 27.08], [-7.63, 5.23, 26.72], [-7.23, 2.59, 26.16], [-6.57, 1.03, 25.76], [-10.5, 0.29, 25.64]], "largest_force_eV_per_A": 0.037}, "run_times": ["structure search with the learned potential PET-MAD and D3 (200 atoms): 668 s on 16 vCPUs (AMD EPYC).", "r²SCAN+rVV10 potentials and edges of a bulk crystal in our DFT code, 2 runs (2 to 10 atoms): 4 to 5 s each on 16 vCPUs (AMD EPYC).", "HSE06 band edges of a bulk crystal in our DFT code, 2 runs (2 to 10 atoms): 9 to 33 s each on 16 vCPUs (AMD EPYC, Intel Xeon).", "r²SCAN+rVV10 relaxation of a slab in our DFT code, 3 runs (80 to 200 atoms): 41 to 600 s each on 16 vCPUs (AMD EPYC, Intel Xeon).", "r²SCAN+rVV10 single point of a slab in our DFT code, 3 runs (80 to 200 atoms): 45 to 200 s each on 16 vCPUs (AMD EPYC)."]}